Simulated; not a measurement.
{"series": "Selective deposition: each precursor on a layer of hexyne [3-hexyne] on bare Mo(110)", "what_changes": "the precursor", "about": "These values are gathered from the members' own records, and the series may have further members that aren't given here. A pair of members is compared in the methods that have both. The methods disagree on it if two put it in opposite orders, each by more than any stated margin, and it's otherwise too close to tell if one is within that margin. Signs are counted likewise. A percentage is null where the mean size is within the margin. Agreement between methods doesn't show that they're right.", "quantities": [{"quantity": "the whole precursor's adsorption energy on the full layer, in eV", "methods_and_checks": ["Plane-wave PAW DFT on slabs in the DFT code. Learned potentials proposed the structures, r²SCAN+rVV10 converged them, and any other method is a single point on those. Energies have no zero-point terms. Each member has the fastest of its searched reactions, by transition-state theory at 250 °C and 10 Pa, so the sort can change along the series. A product can fall back until its by-product leaves, or until a further step uses it up, which is assumed to take a second. An H atom that splits off an arriving molecule on a metal is assumed not to return. The layer is one packing in a small periodic cell, on an ideal slab, and a missing molecule repeats in every cell. A real layer has a range of gaps, and boundaries and dirt, and can spread aside to make room. A co-reactant can also change it, as by hydrolysing a silane's remaining ligands. So these numbers don't say whether a real film grows. No barrier in a layer has been checked against a measurement. Forty cases on layers were searched again, from another seed and with twice the effort. In r²SCAN+rVV10, 76 bound states moved by 0.06 eV on average (5% of the binding), and three were lower by 0.2 to 0.9 eV. 126 reactions' tops moved by 0.15 eV (13% of their mean distance from the gas's level): 12 were lower by 0.2 to 1.3 eV, and 14 higher by 0.2 to 1.0. So the fastest rate at 250 °C moved over a hundredfold on 17 of 75 faces. Both searches share their potentials and their rules for sites, and can miss the same path. These are calculated steps on ideal slabs, and no forecast of whether or where a film grows, even where the methods agree. A rule that we built on such steps called 22 of 50 published cases of selective deposition rightly (44%), where always saying “no selectivity” gets 25."], "members": [{"member": "Hf(NMe₂)₄ [tetrakis(dimethylamido)hafnium]", "r²SCAN+rVV10": -0.76, "rev-vdW-DF2": -0.62, "optB88-vdW": -0.91}, {"member": "HfCl₄ [hafnium tetrachloride]", "r²SCAN+rVV10": -0.52, "rev-vdW-DF2": -0.43, "optB88-vdW": -0.61}, {"member": "Mo(CO)₆ [hexacarbonylmolybdenum]", "r²SCAN+rVV10": -0.48, "rev-vdW-DF2": -0.39, "optB88-vdW": -0.58}, {"member": "Mo(NtBu)₂(NMe₂)₂ [bis(tert-butylimido)bis(dimethylamido)molybdenum]", "r²SCAN+rVV10": -0.8, "rev-vdW-DF2": -0.65, "optB88-vdW": -0.99}, {"member": "Mo(PhEt)₂ [bis(ethylbenzene)molybdenum]", "r²SCAN+rVV10": -0.84, "rev-vdW-DF2": -0.73, "optB88-vdW": -1.02}, {"member": "Mo(cht)(CO)₃ [tricarbonyl(cycloheptatriene)molybdenum]", "r²SCAN+rVV10": -0.69, "rev-vdW-DF2": -0.58, "optB88-vdW": -0.81}, {"member": "MoCl₅ [molybdenum pentachloride]", "note": "It's held by a transfer of charge, with no bond, and so this depends on its coverage.", "r²SCAN+rVV10": -1.66, "rev-vdW-DF2": -1.29, "optB88-vdW": -1.53}, {"member": "MoF₆ [molybdenum hexafluoride]", "note": "It binds more strongly beyond a barrier to its entry. It's held by a transfer of charge, with no bond, and so this depends on its coverage.", "r²SCAN+rVV10": -1.5, "rev-vdW-DF2": -1.21, "optB88-vdW": -1.42}, {"member": "MoOCl₄ [tetrachlorooxomolybdenum]", "note": "It's held by a transfer of charge, with no bond, and so this depends on its coverage.", "r²SCAN+rVV10": -1.95, "rev-vdW-DF2": -1.57, "optB88-vdW": -1.81}, {"member": "MoO₂Cl₂ [dichlorodioxomolybdenum]", "note": "It's held by a transfer of charge, with no bond, and so this depends on its coverage.", "r²SCAN+rVV10": -0.68, "rev-vdW-DF2": -0.56, "optB88-vdW": -0.74}, {"member": "Ru(EtCp)₂ [bis(ethylcyclopentadienyl)ruthenium]", "r²SCAN+rVV10": -0.81, "rev-vdW-DF2": -0.7, "optB88-vdW": -0.98}, {"member": "Ru(tmm)(CO)₃ [tricarbonyl(trimethylenemethane)ruthenium]", "r²SCAN+rVV10": -0.5, "rev-vdW-DF2": -0.43, "optB88-vdW": -0.62}], "agreement": {"margin": 0.1, "all methods": {"on_each_member's_sign": {"agree": 12, "disagree": 0}, "on_each_pair's_order": {"agree": 51, "disagree": 0, "too_close_to_tell": 15}}, "rev-vdW-DF2 against r²SCAN+rVV10": {"on_each_member's_sign": {"agree": 12, "disagree": 0}, "on_each_pair's_order": {"agree": 51, "disagree": 0, "too_close_to_tell": 15}, "mean_difference": 0.169, "mean_absolute_difference_as_percent_of_the_mean_size": 18.1, "mean_absolute_difference_in_changes_between_members_as_percent_of_their_mean_size": 22.0}, "optB88-vdW against r²SCAN+rVV10": {"on_each_member's_sign": {"agree": 12, "disagree": 0}, "on_each_pair's_order": {"agree": 54, "disagree": 0, "too_close_to_tell": 12}, "mean_difference": -0.0692, "mean_absolute_difference_as_percent_of_the_mean_size": 13.7, "mean_absolute_difference_in_changes_between_members_as_percent_of_their_mean_size": 25.2}}}, {"quantity": "the energy of the fastest reaction's top on the full layer, from the reactants, in eV", "methods_and_checks": ["Plane-wave PAW DFT on slabs in the DFT code. Learned potentials proposed the structures, r²SCAN+rVV10 converged them, and any other method is a single point on those. Energies have no zero-point terms. Each member has the fastest of its searched reactions, by transition-state theory at 250 °C and 10 Pa, so the sort can change along the series. A product can fall back until its by-product leaves, or until a further step uses it up, which is assumed to take a second. An H atom that splits off an arriving molecule on a metal is assumed not to return. The layer is one packing in a small periodic cell, on an ideal slab, and a missing molecule repeats in every cell. A real layer has a range of gaps, and boundaries and dirt, and can spread aside to make room. A co-reactant can also change it, as by hydrolysing a silane's remaining ligands. So these numbers don't say whether a real film grows. No barrier in a layer has been checked against a measurement. Forty cases on layers were searched again, from another seed and with twice the effort. In r²SCAN+rVV10, 76 bound states moved by 0.06 eV on average (5% of the binding), and three were lower by 0.2 to 0.9 eV. 126 reactions' tops moved by 0.15 eV (13% of their mean distance from the gas's level): 12 were lower by 0.2 to 1.3 eV, and 14 higher by 0.2 to 1.0. So the fastest rate at 250 °C moved over a hundredfold on 17 of 75 faces. Both searches share their potentials and their rules for sites, and can miss the same path. These are calculated steps on ideal slabs, and no forecast of whether or where a film grows, even where the methods agree. A rule that we built on such steps called 22 of 50 published cases of selective deposition rightly (44%), where always saying “no selectivity” gets 25."], "members": [{"member": "Hf(NMe₂)₄ [tetrakis(dimethylamido)hafnium]", "note": "Hf(NMe₂)₄ → C₈H₂₃HfN₄* + H*, by C–H scission. Its product has a HfC₈H₂₃N₄ with no bond to the face or the layer. Whether that would stay wasn't calculated.", "r²SCAN+rVV10": 1.51, "rev-vdW-DF2": 1.8, "optB88-vdW": 1.61}, {"member": "HfCl₄ [hafnium tetrachloride]", "note": "No attack on the inhibitor was searched, since none of the usual sorts suits it and this precursor. The products of scission of its Hf–Cl bond didn't keep their bonds as DFT relaxed them."}, {"member": "Mo(CO)₆ [hexacarbonylmolybdenum]", "note": "Mo(CO)₆ → Mo(CO)₅* + CO*.", "r²SCAN+rVV10": 1.25, "rev-vdW-DF2": 1.64, "optB88-vdW": 1.47}, {"member": "Mo(NtBu)₂(NMe₂)₂ [bis(tert-butylimido)bis(dimethylamido)molybdenum]", "note": "Mo(NtBu)₂(NMe₂)₂ → Mo(NtBu)₂(NMe₂)* + NMe₂*. Its top is a constrained structure, and no saddle.", "r²SCAN+rVV10": 3.19, "rev-vdW-DF2": 3.39, "optB88-vdW": 2.91}, {"member": "Mo(PhEt)₂ [bis(ethylbenzene)molybdenum]", "note": "Mo(PhEt)₂ → C₁₆H₁₉Mo* + H*, by C–H scission.", "r²SCAN+rVV10": 1.32, "rev-vdW-DF2": 1.52, "optB88-vdW": 1.26}, {"member": "Mo(cht)(CO)₃ [tricarbonyl(cycloheptatriene)molybdenum]", "note": "Mo(cht)(CO)₃ → Mo(cht)(CO)₂* + CO*.", "r²SCAN+rVV10": 1.49, "rev-vdW-DF2": 1.86, "optB88-vdW": 1.59}, {"member": "MoCl₅ [molybdenum pentachloride]", "note": "MoCl₅ → MoCl₄* + Cl*. Its top is a constrained structure, and no saddle. Its product has a MoCl₄ with no bond to the face or the layer. Whether that would stay wasn't calculated.", "r²SCAN+rVV10": -1.22, "rev-vdW-DF2": -0.73, "optB88-vdW": -0.93}, {"member": "MoF₆ [molybdenum hexafluoride]", "note": "MoF₆ → MoF₅* + F*. Its top is a constrained structure, and no saddle.", "r²SCAN+rVV10": -0.83, "rev-vdW-DF2": -0.25, "optB88-vdW": -0.52}, {"member": "MoOCl₄ [tetrachlorooxomolybdenum]", "note": "MoOCl₄ → MoOCl₃* + Cl*. It's taken to have no barrier, which DFT didn't test. Its product has a MoOCl₃ with no bond to the face or the layer. Whether that would stay wasn't calculated."}, {"member": "MoO₂Cl₂ [dichlorodioxomolybdenum]", "note": "MoO₂Cl₂ → MoO₂Cl* + Cl*. Its top is a constrained structure, and no saddle.", "r²SCAN+rVV10": -0.31, "rev-vdW-DF2": 0.16, "optB88-vdW": -0.1}, {"member": "Ru(EtCp)₂ [bis(ethylcyclopentadienyl)ruthenium]", "note": "Ru(EtCp)₂ → C₁₄H₁₇Ru* + H*, by C–H scission. Somewhere on its path inhibitors have moved across the face, with no barrier calculated for that.", "r²SCAN+rVV10": 1.31, "rev-vdW-DF2": 1.48, "optB88-vdW": 1.24}, {"member": "Ru(tmm)(CO)₃ [tricarbonyl(trimethylenemethane)ruthenium]", "note": "Ru(tmm)(CO)₃ → Ru(tmm)(CO)₂* + CO*. Its top is a constrained structure, and no saddle.", "r²SCAN+rVV10": 1.39, "rev-vdW-DF2": 1.64, "optB88-vdW": 1.34}], "agreement": {"margin": 0.1, "all methods": {"on_each_member's_sign": {"agree": 9, "disagree": 1}, "on_each_pair's_order": {"agree": 37, "disagree": 1, "too_close_to_tell": 7}}, "rev-vdW-DF2 against r²SCAN+rVV10": {"on_each_member's_sign": {"agree": 9, "disagree": 1}, "on_each_pair's_order": {"agree": 37, "disagree": 0, "too_close_to_tell": 8}, "mean_difference": 0.341, "mean_absolute_difference_as_percent_of_the_mean_size": 24.7, "mean_absolute_difference_in_changes_between_members_as_percent_of_their_mean_size": 11.6}, "optB88-vdW against r²SCAN+rVV10": {"on_each_member's_sign": {"agree": 9, "disagree": 0, "too_close_to_tell": 1}, "on_each_pair's_order": {"agree": 37, "disagree": 1, "too_close_to_tell": 7}, "mean_difference": 0.077, "mean_absolute_difference_as_percent_of_the_mean_size": 12.2, "mean_absolute_difference_in_changes_between_members_as_percent_of_their_mean_size": 15.3}}}, {"quantity": "the whole precursor's adsorption energy on the layer with one molecule missing, in eV", "methods_and_checks": ["Plane-wave PAW DFT on slabs in the DFT code. Learned potentials proposed the structures, r²SCAN+rVV10 converged them, and any other method is a single point on those. Energies have no zero-point terms. Each member has the fastest of its searched reactions, by transition-state theory at 250 °C and 10 Pa, so the sort can change along the series. A product can fall back until its by-product leaves, or until a further step uses it up, which is assumed to take a second. An H atom that splits off an arriving molecule on a metal is assumed not to return. The layer is one packing in a small periodic cell, on an ideal slab, and a missing molecule repeats in every cell. A real layer has a range of gaps, and boundaries and dirt, and can spread aside to make room. A co-reactant can also change it, as by hydrolysing a silane's remaining ligands. So these numbers don't say whether a real film grows. No barrier in a layer has been checked against a measurement. Forty cases on layers were searched again, from another seed and with twice the effort. In r²SCAN+rVV10, 76 bound states moved by 0.06 eV on average (5% of the binding), and three were lower by 0.2 to 0.9 eV. 126 reactions' tops moved by 0.15 eV (13% of their mean distance from the gas's level): 12 were lower by 0.2 to 1.3 eV, and 14 higher by 0.2 to 1.0. So the fastest rate at 250 °C moved over a hundredfold on 17 of 75 faces. Both searches share their potentials and their rules for sites, and can miss the same path. These are calculated steps on ideal slabs, and no forecast of whether or where a film grows, even where the methods agree. A rule that we built on such steps called 22 of 50 published cases of selective deposition rightly (44%), where always saying “no selectivity” gets 25."], "members": [{"member": "Hf(NMe₂)₄ [tetrakis(dimethylamido)hafnium]", "r²SCAN+rVV10": -0.88, "rev-vdW-DF2": -0.72, "optB88-vdW": -1.04}, {"member": "HfCl₄ [hafnium tetrachloride]", "note": "It binds more strongly beyond a barrier to its entry.", "r²SCAN+rVV10": -0.54, "rev-vdW-DF2": -0.45, "optB88-vdW": -0.65}, {"member": "Mo(CO)₆ [hexacarbonylmolybdenum]", "r²SCAN+rVV10": -0.52, "rev-vdW-DF2": -0.34, "optB88-vdW": -0.59}, {"member": "Mo(NtBu)₂(NMe₂)₂ [bis(tert-butylimido)bis(dimethylamido)molybdenum]", "r²SCAN+rVV10": -0.94, "rev-vdW-DF2": -0.79, "optB88-vdW": -1.17}, {"member": "Mo(PhEt)₂ [bis(ethylbenzene)molybdenum]", "r²SCAN+rVV10": -0.85, "rev-vdW-DF2": -0.75, "optB88-vdW": -1.05}, {"member": "Mo(cht)(CO)₃ [tricarbonyl(cycloheptatriene)molybdenum]", "r²SCAN+rVV10": -0.67, "rev-vdW-DF2": -0.49, "optB88-vdW": -0.77}, {"member": "MoCl₅ [molybdenum pentachloride]", "r²SCAN+rVV10": -5.07, "rev-vdW-DF2": -4.49, "optB88-vdW": -4.46}, {"member": "MoF₆ [molybdenum hexafluoride]", "r²SCAN+rVV10": -3.7, "rev-vdW-DF2": -2.66, "optB88-vdW": -3.06}, {"member": "MoOCl₄ [tetrachlorooxomolybdenum]", "r²SCAN+rVV10": -4.83, "rev-vdW-DF2": -4.27, "optB88-vdW": -4.32}, {"member": "MoO₂Cl₂ [dichlorodioxomolybdenum]", "r²SCAN+rVV10": -4.7, "rev-vdW-DF2": -4.09, "optB88-vdW": -4.1}, {"member": "Ru(EtCp)₂ [bis(ethylcyclopentadienyl)ruthenium]", "r²SCAN+rVV10": -0.72, "rev-vdW-DF2": -0.62, "optB88-vdW": -0.87}, {"member": "Ru(tmm)(CO)₃ [tricarbonyl(trimethylenemethane)ruthenium]", "r²SCAN+rVV10": -1.75, "rev-vdW-DF2": -1.26, "optB88-vdW": -1.24}], "agreement": {"margin": 0.1, "all methods": {"on_each_member's_sign": {"agree": 12, "disagree": 0}, "on_each_pair's_order": {"agree": 58, "disagree": 0, "too_close_to_tell": 8}}, "rev-vdW-DF2 against r²SCAN+rVV10": {"on_each_member's_sign": {"agree": 12, "disagree": 0}, "on_each_pair's_order": {"agree": 59, "disagree": 0, "too_close_to_tell": 7}, "mean_difference": 0.353, "mean_absolute_difference_as_percent_of_the_mean_size": 16.8, "mean_absolute_difference_in_changes_between_members_as_percent_of_their_mean_size": 15.9}, "optB88-vdW against r²SCAN+rVV10": {"on_each_member's_sign": {"agree": 12, "disagree": 0}, "on_each_pair's_order": {"agree": 60, "disagree": 0, "too_close_to_tell": 6}, "mean_difference": 0.154, "mean_absolute_difference_as_percent_of_the_mean_size": 15.5, "mean_absolute_difference_in_changes_between_members_as_percent_of_their_mean_size": 20.3}}}, {"quantity": "the energy of the fastest reaction's top on the layer with one molecule missing, from the reactants, in eV", "methods_and_checks": ["Plane-wave PAW DFT on slabs in the DFT code. Learned potentials proposed the structures, r²SCAN+rVV10 converged them, and any other method is a single point on those. Energies have no zero-point terms. Each member has the fastest of its searched reactions, by transition-state theory at 250 °C and 10 Pa, so the sort can change along the series. A product can fall back until its by-product leaves, or until a further step uses it up, which is assumed to take a second. An H atom that splits off an arriving molecule on a metal is assumed not to return. The layer is one packing in a small periodic cell, on an ideal slab, and a missing molecule repeats in every cell. A real layer has a range of gaps, and boundaries and dirt, and can spread aside to make room. A co-reactant can also change it, as by hydrolysing a silane's remaining ligands. So these numbers don't say whether a real film grows. No barrier in a layer has been checked against a measurement. Forty cases on layers were searched again, from another seed and with twice the effort. In r²SCAN+rVV10, 76 bound states moved by 0.06 eV on average (5% of the binding), and three were lower by 0.2 to 0.9 eV. 126 reactions' tops moved by 0.15 eV (13% of their mean distance from the gas's level): 12 were lower by 0.2 to 1.3 eV, and 14 higher by 0.2 to 1.0. So the fastest rate at 250 °C moved over a hundredfold on 17 of 75 faces. Both searches share their potentials and their rules for sites, and can miss the same path. These are calculated steps on ideal slabs, and no forecast of whether or where a film grows, even where the methods agree. A rule that we built on such steps called 22 of 50 published cases of selective deposition rightly (44%), where always saying “no selectivity” gets 25."], "members": [{"member": "Hf(NMe₂)₄ [tetrakis(dimethylamido)hafnium]", "note": "Hf(NMe₂)₄ → C₈H₂₃HfN₄* + H*, by C–H scission.", "r²SCAN+rVV10": -0.23, "rev-vdW-DF2": 0.0, "optB88-vdW": -0.2}, {"member": "HfCl₄ [hafnium tetrachloride]", "note": "HfCl₄ → HfCl₄*, between the inhibitors. Its top is a constrained structure, and no saddle.", "r²SCAN+rVV10": -0.35, "rev-vdW-DF2": -0.12, "optB88-vdW": -0.23}, {"member": "Mo(CO)₆ [hexacarbonylmolybdenum]", "note": "Mo(CO)₆ → Mo(CO)₅* + CO*. Its top is a constrained structure, and no saddle. Somewhere on its path inhibitors have moved across the face, with no barrier calculated for that. Somewhere on its path other bonds changed too, or an inhibitor was pushed up.", "rev-vdW-DF2": -0.09, "optB88-vdW": -0.28}, {"member": "Mo(NtBu)₂(NMe₂)₂ [bis(tert-butylimido)bis(dimethylamido)molybdenum]", "note": "Mo(NtBu)₂(NMe₂)₂ → Mo(NtBu)₂(NMe₂)* + NMe₂*. Its top is a constrained structure, and no saddle. Its product has a MoC₁₀H₂₄N₃ with no bond to the face or the layer. Whether that would stay wasn't calculated.", "r²SCAN+rVV10": 1.79, "rev-vdW-DF2": 2.28, "optB88-vdW": 2.09}, {"member": "Mo(PhEt)₂ [bis(ethylbenzene)molybdenum]", "note": "Mo(PhEt)₂ → C₁₆H₁₉Mo* + H*, by C–H scission.", "r²SCAN+rVV10": -0.03, "rev-vdW-DF2": 0.11, "optB88-vdW": -0.09}, {"member": "Mo(cht)(CO)₃ [tricarbonyl(cycloheptatriene)molybdenum]", "note": "Mo(cht)(CO)₃ → Mo(cht)(CO)₂* + CO*. Its top is a constrained structure, and no saddle.", "rev-vdW-DF2": -1.92, "optB88-vdW": -1.82}, {"member": "MoCl₅ [molybdenum pentachloride]", "note": "MoCl₅ → MoCl₄* + Cl*, where the product has changes beyond this equation (1 more Cl parted from the Mo). Somewhere on its path other bonds changed too, or an inhibitor was pushed up.", "r²SCAN+rVV10": -4.64, "rev-vdW-DF2": -4.21, "optB88-vdW": -4.12}, {"member": "MoF₆ [molybdenum hexafluoride]", "note": "MoF₆ → its products* (Mo–F parted). It's taken to have no barrier, which DFT didn't test."}, {"member": "MoOCl₄ [tetrachlorooxomolybdenum]", "note": "MoOCl₄ → MoOCl₃* + Cl*, where the product has changes beyond this equation (1 more Cl parted from the Mo). It's taken to have no barrier, which DFT didn't test. Somewhere on its path other bonds changed too, or an inhibitor was pushed up."}, {"member": "MoO₂Cl₂ [dichlorodioxomolybdenum]", "note": "MoO₂Cl₂ → MoO₂Cl* + Cl*. Somewhere on its path other bonds changed too, or an inhibitor was pushed up.", "r²SCAN+rVV10": -4.26, "rev-vdW-DF2": -3.62, "optB88-vdW": -3.6}, {"member": "Ru(EtCp)₂ [bis(ethylcyclopentadienyl)ruthenium]", "note": "Ru(EtCp)₂ → C₁₄H₁₇Ru* + H*, by C–H scission.", "r²SCAN+rVV10": 0.01, "rev-vdW-DF2": 0.13, "optB88-vdW": -0.03}, {"member": "Ru(tmm)(CO)₃ [tricarbonyl(trimethylenemethane)ruthenium]", "note": "Ru(tmm)(CO)₃ → C₇H₅O₃Ru* + H*, by C–H scission.", "r²SCAN+rVV10": -0.21, "rev-vdW-DF2": 0.01, "optB88-vdW": -0.08}]}]}